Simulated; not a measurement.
{"formula": "Ti8NiAu3", "space_group": "P4/mmm", "property": "plasma frequency and Fermi velocity", "method": {"name": "r²SCAN", "program": "The DFT code and BoltzTraP2 26.3.1", "known_error": "In our tests on 28 metals, its plasma frequencies missed the measured ones by 13% in the median and were mostly too high, most of all in the magnets Fe and FeSn, at 1.7 and 2.6 times the measured."}, "notes": ["BoltzTraP2 interpolated the bands from 904 irreducible k-points. The sums over the Fermi surface are at 300 K, without spin–orbit coupling. The plasma frequency is Drude's, unscreened. All electrons are taken to have one mean free path λ, which isn't calculated. Correlations that make electrons heavier are left out.", "These are the figures of the magnetic order that is given, and can change much with that order."], "caution": "The crystal's structure or ground state is in some doubt; see the notes after the results.", "values": {"plasma_frequency_eV": 2.85, "rms_fermi_velocity_1e5_m_per_s": 3.25, "resistivity_times_mean_free_path_1e-16_ohm_m2": 21.9, "lowest_plasma_frequency_eV": 2.6, "highest_plasma_frequency_eV": 2.98, "resistivity_times_mean_free_path_along_best_axis_1e-16_ohm_m2": 19.9, "resistivity_times_mean_free_path_along_worst_axis_1e-16_ohm_m2": 27.0}, "structure": {"cell": {"a": 3.006, "c": 21.714}, "sites": [["Ti", "2g", 0, 0, 0.1536], ["Ti", "2g", 0, 0, 0.3279], ["Ti", "2h", 0.5, 0.5, 0.0696], ["Ti", "2h", 0.5, 0.5, 0.413], ["Ni", "1a", 0, 0, 0], ["Au", "1b", 0, 0, 0.5], ["Au", "2h", 0.5, 0.5, 0.241]], "relaxed_in": "r²SCAN", "starting_structure": "a guess, made by putting other elements into another crystal's structure, and relaxing or resizing it with learned potentials"}, "ground_state": {"method": "r²SCAN", "program": "dft", "energy_above_hull_meV_per_atom": 61, "magnetic_order": "antiferromagnetic"}, "notes_on_the_results": {"notes": ["The plasma frequency is 2.98 eV in the ab plane and 2.60 along c, with a root mean square of 2.85. On their own k-mesh, these sums have 0.48 states per eV and atom at the Fermi level.", "The resistivity times λ is 19.9 × 10⁻¹⁶ Ω m² in the ab plane and 27.0 along c, with a harmonic mean of 21.9.", "The remaining notes are on the crystal's structure and ground state.", "Only some starts reach its moments, and DFT often gives such a metal moments that the real one lacks, so this one's may not be real."]}, "run_times": {"this_property": ["r²SCAN single point with band energies, 12 runs (24 atoms, 256 k-points, spin-polarised): from 70 s (bands at 70 k-points) to 4.3 min (bands at 320 k-points) on 16 vCPUs (AMD EPYC), summing to 31 min.", "BoltzTraP2, band interpolation and Boltzmann transport, 5 runs (24 atoms, 34 bands): from 6 s (144 irreducible k-points) to 18 s (904 irreducible k-points) on 4 vCPUs (AMD EPYC), summing to 47 s.", "Together these used 8.4 vCPU-hours."]}}